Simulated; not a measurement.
{"film": "amorphous In–Ga–Zn oxide (In:Ga:Zn = 1:3:2)", "defect": "one F in place of an O", "series": "F atoms in place of O in amorphous In–Ga–Zn oxide (In:Ga:Zn = 1:3:2), from site to site", "method": "Plane-wave PAW DFT in our DFT code, at the one k-point (¼, ¼, ¼) and at the film's own fixed lattice. r²SCAN found the structures, with the middle of a smooth cutoff at 330 eV in the searches and then at 540 eV. HSE06, DD-PBE0 and HISS are single points at those structures, at 510 eV. DD-PBE0 has 1/ε∞ = 0.294 of exact exchange, by the film's calculated ε∞, and HISS is a double range-separated hybrid. An even number of electrons was relaxed without spin, and then tested for a lower magnetic state in r²SCAN, but not in the hybrids. \"HSE06, relaxed\" is no single point, but has each structure converged again in HSE06. At each charge DFT relaxed starting structures about the site. Where a first round of those gave a form of the wanted sort, with an even number of electrons, a learned potential proposed more. The lowest form of that sort was taken, which needn't be the lowest in the cell. Where hops were searched, it then settled, step by step, into any lower minimum that it reaches with its charge kept, either over less than 0.2 eV or, if that minimum is no hop away, by a way no higher than its lowest hop. The film wasn't annealed about it. At +1 it's the ion F⁻ at the chosen O's site, or within 2.5 Å of it. At −1, r²SCAN searched for a form that traps two further electrons on metals, of which one lies within 4.2 Å of that site or of the ion. Where there is none, or the level (+1/−1) lies over the conduction edge, it's a shallow donor as far as this search shows, and any such trap is at most metastable. Its starts had the ion at or beside its site, so that form and level are for an ion that has had no time to diffuse away. Parting into a neutral vacancy and a distant ion is often lower, and is estimated apart, where both were calculated. That adds the vacancy's formation energy to that of the added ion that is its cell's lowest in r²SCAN, with no interaction or barrier. Charge 0 wasn't searched, since all three traps of one electron that we tested gave it to the band in a larger cell. A hop moves the defect by over 1.5 Å, or changes which anions are bonded to each other. It keeps its charge all the way, and in r²SCAN has a barrier back of at least 0.15 eV. Ways on which the charge leaves for a band weren't aimed at, and don't count. A move of under 2.5 Å counts only if the ion both loses a metal and gains one. Changing places with an O was hardly searched. A hop may only cross the void that it's in, and leaving that can take several times as much, so the lowest doesn't show how mobile it is. Its hops were aimed at places between the film's atoms. Most leave its own site vacant, though an O may move in. Those by way of a second vacancy, which may be far lower, weren't searched. A hop's barrier is r²SCAN's highest saddle over the start, with no zero-point energy or correction for images. Where it has several, those within 0.1 eV of that one were tested too, and some lower ones, as where its prefactor is large. Its rate adds the waiting time over any of them that lengthens the wait by a quarter or more in some method. An untested one may still be the slowest. A rate is along that one way, and counts no time in any minimum but the start. A hop's end may fall further. A single hop may be undone, so these aren't the activation energies of diffusion. Climbing-image nudged elastic bands (NEBs) ran towards the likeliest neighbouring minima. A saddle was sought at each hump, and any that converged was relaxed down both sides, until saddles, or NEBs with no hump, joined the two ends, or a few rounds had run. The lowest hops found are given, with each sort of end in turn. Rates are from harmonic transition-state theory with quantum modes and no thermal expansion, times Skodje and Truhlar's tunnelling factor for a parabolic barrier. A prefactor is one saddle's rate divided by exp(−barrier/kT), so it includes the zero-point energy, which the barrier leaves out. Every method's rate has r²SCAN's prefactor, in which any other mode within 15 cm⁻¹ of zero counts as 15. The modes are the whole cell's, at the lower cutoff. Structures and charges are r²SCAN's. A way that was still unjoined after a few rounds of NEBs was dropped, unless those put it under every joined hop, in which case more were run. In, Ga and Zn count as bonded to O, F or N within 2.65, 2.35 and 2.5 Å, and to Cl within 0.35 more. Two anions are bonded within 2.1 Å, or 2.3 with Cl. A metal's count of O leaves out an added O₂. Its bond to O is broken or made if it passes that length by 0.15 Å on both sides.", "film's_making": "The film is modelled by 8 cubic, periodic and stoichiometric cells of 168 atoms, with no surface and no hydrogen of their own. A learned potential cooled each from a melt, at 10 K/ps from 1,900 to 700 K, at no pressure. r²SCAN relaxed the cells to zero pressure, though a cube keeps a shear stress of about 1 GPa, and aged them: it put a vacancy (neutral, and +2) or a proton at each O, or a hydride beside each metal atom, relaxed, undid that and relaxed again, and kept any form that was over 0.04 eV lower with no O–O or metal–metal bond. A wider search can still find lower ones. A sputtered or ALD film isn't made so, and its structure may differ.", "known_errors": "At 14 sites of seven such defects in two compositions, r²SCAN's search was repeated with about twice the starts and paths. Two, of F and Cl in an O's place, found lower starts and hadn't ended. Of the others' 14 lowest barriers, eight stayed within 0.05 eV, and six fell, by 3 to 23%, so a lower hop is often missed. Converged again in cells four times as large, in r²SCAN at the lower cutoff, 13 barriers moved by 0.06 eV (root mean square; 4% of their mean), and one of them by about 20%. Another, which moves 26 atoms, didn't converge there. At the same structures, 94 r²SCAN barriers, none of them O₂'s, differed in VASP by 0.05 eV (root mean square; 4% of their mean), and the oxide ion's by 9%. Against the RPA at the same structures, 131 barriers of F, Cl, N₂ and the oxide ion differed by 8% in r²SCAN, 4% in HSE06, 5% in DD-PBE0 and 14% in HISS (root mean squares, over their mean of 1.3 eV). These defects' prefactors weren't tested, and nor was the harmonic approximation.", "lab_check": "We know of no measured barrier or rate that is surely this defect's, so these values are unchecked.", "cell": {"atoms": "In12 Ga36 Zn24 O96", "side_Å": 12.89, "film's_density_g/cm³": 5.48}, "site": "cell 5, site 123 (InGa2), an O that was chosen at random, apart from its cell's others", "charges": [{"charge": "+1", "start": {"it_is": "a fluoride ion", "its_anions": [{"atom": "F", "its_metals_(and_how_many_O_each_has)": "Ga at 1.93 Å (4 O), In at 2.20 Å (5 O)", "Bader_charge_e": -0.79}]}, "search": "18 relaxations at neighbouring places, 22 NEBs and 23 saddles, some of which may be the same", "hops": [{"hop": "F moves to another place", "its_move_Å": 4.13, "its_metals": {"kept": "In", "lost": "Ga", "gained": "InGa"}, "from_its_site_at_the_start_and_the_end_Å": [0.0, 4.1], "an_O_ends_within_1_Å_of_where_it_was": false, "saddles_on_the_way": 4, "film's_change": {"furthest_move": "F by 4.13 Å", "move_over_0.5_Å": "1 F, 11 O, 2 Zn and 2 Ga", "bonds_broken": "1 In–O, 2 Ga–O and 3 Zn–O", "bonds_made": "1 In–O and 5 Zn–O"}, "saddle": {"its_unstable_mode_moves_most": "F", "its_anions": [{"atom": "F", "its_metals_(and_how_many_O_each_has)": "In at 2.04 Å (4 O)", "Bader_charge_e": -0.76}], "atoms_within_3.5_Å_of_the_moving_F_xyz": "F 0.00 0.00 0.00; In -0.96 -1.76 -0.34; O -1.85 -0.12 -1.81; O 0.15 -2.31 1.37; O 2.35 -1.59 -0.43; O 0.61 3.12 0.10; O -2.95 0.60 1.15; In -2.97 1.28 -0.82; Ga 1.94 -2.41 1.28; O 3.00 1.22 0.93; Zn -0.48 -1.55 3.00; Ga 2.28 2.50 -0.54; Ga 3.49 -0.14 -0.20", "imaginary_wavenumber_cm⁻¹": 43}, "end": {"it_is": "a fluoride ion", "its_anions": [{"atom": "F", "its_metals_(and_how_many_O_each_has)": "Ga at 2.14 Å (4 O), In at 2.21 Å (4 O), In at 2.39 Å (4 O)", "Bader_charge_e": -0.8}]}, "end_over_the_start_eV": {"r²SCAN": 1.71, "HSE06": 1.65, "DD-PBE0": 1.62, "HISS": 1.61, "HSE06, relaxed": 1.66}, "barrier_eV": {"r²SCAN": 2.3, "HSE06": 2.14, "DD-PBE0": 2.13, "HISS": 2.09, "HSE06, relaxed": 2.14}, "barrier's_range_across_methods": {"eV": 0.21, "percent_of_their_mean": 10}, "zero-point_change_eV": 0.07, "rates": {"100 °C": {"prefactor_THz": 0.1, "log10_of_the_rate_per_second": {"r²SCAN": -20.1, "HSE06": -17.9, "DD-PBE0": -17.7, "HISS": -17.2, "HSE06, relaxed": -17.9}, "range_in_decades": 2.8}, "250 °C": {"prefactor_THz": 0.14, "log10_of_the_rate_per_second": {"r²SCAN": -11.0, "HSE06": -9.5, "DD-PBE0": -9.3, "HISS": -9.0, "HSE06, relaxed": -9.5}, "range_in_decades": 2.0}, "400 °C": {"prefactor_THz": 0.16, "log10_of_the_rate_per_second": {"r²SCAN": -6.0, "HSE06": -4.8, "DD-PBE0": -4.7, "HISS": -4.5, "HSE06, relaxed": -4.8}, "range_in_decades": 1.6}}, "notes": ["Much of the cell rearranges on the way, so its barrier and prefactor may depend strongly on the cell's size."]}], "barriers_of_the_other_hops_that_were_found,_in_r²SCAN_at_the_lower_cutoff_eV": [2.46, 3.0, 3.63, 3.79]}], "note_on_the_runs": "A run of rough relaxations has up to four, with the time of all and the steps of the longest.", "run_times": ["rough r²SCAN relaxations of a search, in our DFT code, 5 runs (168 atoms): 304 to 1,117 s each on 4 vCPUs (AMD EPYC, Intel Xeon).", "rough r²SCAN bands, with their saddles and descents, in our DFT code, 22 runs (168 atoms): 487 to 6,242 s each on 4 vCPUs (AMD EPYC, AMD EPYC 9755, Intel Xeon).", "r²SCAN saddle search and single point, in our DFT code (168 atoms): 533 s on 8 vCPUs (Intel Xeon).", "single points in HSE06, DD-PBE0, HISS, with the search for lower states, in our DFT code, 2 runs (168 atoms): 40 to 52 s each on one H100.", "HSE06 saddle search and single point, in our DFT code (168 atoms): 33 s on one H100.", "r²SCAN relaxation and single point, in our DFT code (168 atoms): 248 s on 8 vCPUs (AMD EPYC 9755).", "HSE06 relaxation and single point, in our DFT code (168 atoms): 41 s on one H100.", "the whole cell's rough r²SCAN force constants, by finite differences, in our DFT code, 2 runs (168 atoms): 203 s each on one H100."]}